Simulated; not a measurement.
{"formula": "Sc5SiS5", "space_group": "C2/m", "property": "Bader charges", "method": {"name": "r²SCAN, with Bader's analysis of the density", "program": "our DFT code", "known_error": "In our tests on over 100 crystals, our DFT code's and VASP's mean charges of an element differed by 0.01 e in the median, and by about 0.3 e at most, in perchlorates, where our DFT code's match a calculation with all the electrons."}, "notes": ["Sites are numbered by element in the order of the structure's list, and are given only where an element's atoms differ by 0.05 e or more.", "A Bader charge is not an oxidation state: in a salt it's usually smaller, and in an alloy it also counts how the atoms share the space.", "Our own script averages the atoms' charges, and gives any maximum of the density on a bond between two like atoms of a non-metal or metalloid to those atoms.", "Electrons between the atoms, as in an electride, count as an atom's unless the density has a maximum there."], "structure": {"cell": {"a": 11.765, "b": 5.243, "c": 7.428, "beta": 108.39}, "sites": [["Sc", "2a", 0, 0, 0], ["Sc", "4i", 0.3349, 0, 0.6634], ["Sc", "4i", 0.3391, 0, 0.1754], ["Si", "2b", 0, 0.5, 0], ["S", "2d", 0, 0.5, 0.5], ["S", "4i", 0.1705, 0, 0.3333], ["S", "4i", 0.172, 0, 0.8406]], "relaxed_in": "r²SCAN", "starting_structure": "a guess, made by putting other elements into a known structure and scaling its cell"}, "values": {"mean_charges_e": {"Sc": 1.73, "Si": -1.82, "S": -1.37}, "charges_of_unlike_sites_e": {"Sc1": 1.67, "Sc2": 1.74, "Sc3": 1.75, "S1": -1.31, "S2": -1.39, "S3": -1.38}, "mean_basin_volumes_Å3": {"Sc": 10.6, "Si": 28.1, "S": 27.3}}, "ground_state": {"method": "r²SCAN", "program": "our DFT code", "energy_above_hull_meV_per_atom": 31, "magnetic_order": "none"}, "run_times": {"this_property": ["Our DFT code, r²SCAN single point with Bader charges (11 atoms, 450 k-points): 11 s on 16 vCPUs (AMD EPYC)."]}}